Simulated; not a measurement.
{"reaction": "MoO2Br2 + SiH4 → MoH(O)(SiH3O)Br2", "what": "Addition in the gas: the Si–H bond of SiH4 adds across Mo=O, with H going to Mo.", "about": "One reaction of two uncharged molecules in the gas. The first is a precursor for atomic layer or chemical vapour deposition, a fragment of one or the product of its earlier exchanges, and the other a co-reactant, etchant, by-product or radical that it may meet. Such reactions run where doses overlap, and are only analogues of those on a surface. The reaction was listed by rule, so the same pair may react faster in another way, and its molecules may never have been made. Each is taken as a monomer, though some, such as BH3 and many of Al's, dimerise. Formulas show which atoms are joined, and no multiple bonds.", "method": {"program": "PySCF 2.15.1, in Gaussian basis sets with density fitting. Elements beyond Kr have scalar-relativistic core potentials, and lighter ones no relativity.", "search": "The learned potential OrbMol-v2 searched each molecule's shapes, conformers and spins. It sought the path from random guesses with the bonds half made, and by drawing the free molecules together, and followed each saddle down on both sides. Isomers of one complex are taken to interconvert freely.", "structures": "The lowest few forms of each molecule and the lowest path's saddles were relaxed in ωB97X-D3(BJ), in def2-TZVP with def2-SVP on C and H. So were that path's intermediates, and the reactants' complex and the deepest one where the potential binds them by over 34 kJ/mol, in one whole spin. That functional also gave the harmonic vibrations (by finite differences), the dipoles, the Mayer bond orders and the Hirshfeld charges, whose free atoms are spherical, spin-restricted Hartree–Fock ones.", "energies": "Single points on those structures in def2-TZVPD, with no counterpoise correction. ωB97M-V is the main method, and each molecule has the spin that is lowest in it. Open shells are unrestricted, and so is a singlet saddle, pair's complex or molecule with a partly filled d shell, where ωB97X-D3(BJ) finds that lower. Those states were tested for stability only in that functional, from which the others start. The d⁰ molecules of Cr, Ru and Os were tested too, unless a doubt says otherwise, but are taken as open shells only where all four functionals prefer that by 8 kJ/mol or more, since exact exchange favours it. Other singlet molecules are restricted and untested. r²SCAN has no exact exchange, and usually puts barriers too low. Spin–orbit coupling is left out, but for the levels of free O, OH and halogen atoms, which are from separate first-order PBE0 runs in our DFT code.", "CCSD(T)": "On restricted Hartree–Fock orbitals with a frozen core, in def2-TZVPP, plus MP2's change on going to def2-QZVPP. It isn't extrapolated to a complete basis. Transition metals' outer s and p shells, and the d shells of Ga to Br and In to I, are correlated in these valence bases with no counterpoise correction, which overbinds their saddles and complexes (by up to 26 kJ/mol, or 39%, in a few tests in MP2).", "thermal_terms": "Ideal gases at 1 bar, of rigid rotors with unscaled harmonic vibrations, each in one conformer. The entropy of modes under about 100 cm⁻¹ is damped by Grimme's formula. All the methods share these terms.", "rates": "Transition-state theory from the free reactants over each saddle, with Eckart's tunnelling. That is in series with their meeting, as hard spheres 5 Å across, and with the products' parting, by detailed balance with such a meeting (or for a single product, with its falling apart at kT/h). They're forward rates, in the limit of high pressure, with any complex in a steady state. An error of 10 kJ/mol changes one eightfold at 300 °C. The shared entropies' error can be tenfold too, and isn't in the spread."}, "known_errors": ["Against measurements on small molecules, ωB97M-V missed three of our five marks. Its reaction enthalpies are off by 7 kJ/mol on average (8%) in 27 cases with no transition metal, which passed, and by 20 (24%) in 14 with one, which missed. Its 16 rates of abstraction are off threefold on average, which passed. Its 12 other rates are off twentyfold, and their changes between like cases by 106%, which missed. The worst are its only two of transition metals: Ti(NMe2)4 with NH3 is ten million times too slow, for no known reason, and Fe(CO)4 with H2, which changes spin, 20,000 times too fast. Its 20 activation energies are off by 7 kJ/mol (42%), which missed. In that order CCSD(T), which lacks that Ti case, is off by 6%, 16%, elevenfold, eightfold and 21%. Four more cases have no calculated rate. Nearly all the rates are of silanes and germanes, and none is of Mo, W, Ru, Rh or Ir, nor of an exchange between centres, a silylation, an addition to an oxo or a transfer of O.", "In 47 random cases with a rate, most of them small, a separate search from other random starts gave one over ten times higher in 1 (2%), by 300,000 times, and over ten times lower in 2.", "DFT refines only the potential's lowest saddle for a stage, unless that fails. "], "molecules": {"MoO2Br2": {"spin": "singlet", "charges_e": ["Mo +0.83"], "dipole_D": 1.25, "symmetry_number": 2}, "SiH4": {"spin": "singlet", "reacting_bonds": ["Si–H 1.48 Å, order 0.96"], "charges_e": ["Si +0.29"], "dipole_D": 0.0, "symmetry_number": 12}, "MoH(O)(SiH3O)Br2": {"spin": "singlet", "reacting_bonds": ["Mo–H 1.66 Å, order 0.90", "Si–O 1.67 Å, order 0.95"], "charges_e": ["Mo +0.78", "Si +0.39"], "dipole_D": 2.29, "symmetry_number": 1}}, "the_parted_bond_in_the_product": "Si–H 4.09 Å, order 0.00", "reaction_enthalpy_at_298_K_kJ_mol": {"ωB97M-V": -50.5, "PW6B95-D3(BJ)": -44.5, "PBE0-D3(BJ)": -45.6, "r²SCAN-D4": -35.3, "CCSD(T)": -33.6, "range": "16.9 kJ/mol, 40% of their mean size", "signs": "agree"}, "of_which_zero_point_kJ_mol": 9.2, "reaction_entropy_at_298_K_J_mol_K": -130.3, "ωB97M-V_reaction_free_energy_at_1_bar_kJ_mol": {"100 °C": -1.2, "200 °C": 12.7, "300 °C": 26.5, "400 °C": 40.3}, "paths": [{"whole_spin": "singlet", "tries": 192, "path": "The lowest found. A lower one may exist.", "stages": [{"saddle_between": "the reactants' complex and the product, by descents in DFT", "imaginary_mode_cm-1": "369i", "enthalpy_over_the_free_reactants_at_298_K_kJ_mol": {"ωB97M-V": 86.6, "PW6B95-D3(BJ)": 77.1, "PBE0-D3(BJ)": 74.1, "r²SCAN-D4": 78.5, "CCSD(T)": 90.3, "range": "16.2 kJ/mol, 20% of their mean size", "signs": "agree"}, "of_which_zero_point_kJ_mol": 7.0, "entropy_at_298_K_J_mol_K": -141.7, "parting": ["Si–H 1.71 Å, order 0.40"], "forming": ["Mo–H 1.79 Å, order 0.52", "Si–O 1.94 Å, order 0.56"], "other_bonds_between_the_two": ["Mo–Si 2.82 Å, order 0.27"], "charge_on_the_first_reactants_atoms_e": -0.07, "structure_Å": "Mo 0.00 0.00 0.00; Br -1.93 1.12 0.90; Br -1.42 -1.87 -0.70; O 0.82 1.18 -0.99; O 0.97 -0.41 1.27; Si 1.95 0.00 -2.03; H 0.95 -1.03 -1.12; H 3.11 0.81 -1.59; H 1.24 0.35 -3.27; H 2.58 -1.34 -2.30"}]}], "rates": {"°C": [100, 200, 300, 400], "log10_rate_constant_cm3_per_molecule_and_s": {"ωB97M-V": [-26.0, -23.3, -21.5, -20.2], "PW6B95-D3(BJ)": [-24.6, -22.2, -20.6, -19.5], "PBE0-D3(BJ)": [-24.2, -21.9, -20.4, -19.3], "r²SCAN-D4": [-24.8, -22.4, -20.8, -19.6], "CCSD(T)": [-26.5, -23.7, -21.8, -20.5], "range": [2.3, 1.8, 1.4, 1.2]}, "ωB97M-V_log10_chance_per_collision": [-16.6, -13.9, -12.2, -11.0], "ωB97M-V_limited_at_300_°C_by": "a saddle", "ωB97M-V_tunnelling_factor_at_the_highest_saddle": [1.1, 1.1, 1.0, 1.0]}, "doubts": ["A single product has to lose its energy in collisions, so at a reactor's low pressure the rate can be far lower, or the product may fall apart in another way."], "run_times": ["search over shapes, conformers and spins, with the learned potential OrbMol-v2, 3 runs (5 to 10 atoms): 13 to 33 s each on 4 vCPUs (AMD EPYC, Intel Xeon).", "ωB97X-D3(BJ) relaxations and vibrations, and single points in four functionals, in PySCF, 2 runs (5 to 10 atoms): 280 to 1,898 s each on 8 vCPUs (AMD EPYC).", "ωB97X-D3(BJ) relaxations and vibrations, and single points in four functionals, in PySCF (5 atoms): 24 s on 4 vCPUs (AMD EPYC).", "search for a reaction's path, with the learned potential OrbMol-v2, 2 runs (10 atoms): 140 to 329 s each on 16 vCPUs (AMD EPYC, Intel Xeon).", "ωB97X-D3(BJ) saddle search and vibrations, and single points in four functionals, in PySCF (10 atoms): 1,964 s on 8 vCPUs (AMD EPYC).", "CCSD(T) in a triple-zeta basis, and MP2 in that and a quadruple-zeta one, in PySCF, 2 runs (10 atoms): 1,588 to 2,406 s each on 16 vCPUs (AMD EPYC).", "CCSD(T) in a triple-zeta basis, and MP2 in that and a quadruple-zeta one, in PySCF (5 atoms): 796 s on 8 vCPUs (AMD EPYC).", "CCSD(T) in a triple-zeta basis, and MP2 in that and a quadruple-zeta one, in PySCF (5 atoms): 38 s on 4 vCPUs (AMD EPYC)."]}